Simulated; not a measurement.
{"film": "amorphous In–Ga–Zn oxide (In:Ga:Zn = 4:1:1)", "defect": "one F in place of an O", "series": "F atoms in place of O in amorphous In–Ga–Zn oxide (In:Ga:Zn = 4:1:1), from site to site", "method": "Plane-wave PAW DFT in our DFT code, at the one k-point (¼, ¼, ¼) and at the film's own fixed lattice. r²SCAN found the structures, with the middle of a smooth cutoff at 330 eV in the searches and then at 540 eV. HSE06, DD-PBE0 and HISS are single points at those structures, at 510 eV. DD-PBE0 has 1/ε∞ = 0.257 of exact exchange, by the film's calculated ε∞, and HISS is a double range-separated hybrid. An even number of electrons was relaxed without spin, and then tested for a lower magnetic state in r²SCAN, but not in the hybrids. \"HSE06, relaxed\" is no single point, but has each structure converged again in HSE06. At each charge DFT relaxed starting structures about the site. Where a first round of those gave a form of the wanted sort, with an even number of electrons, a learned potential proposed more. The lowest form of that sort was taken, which needn't be the lowest in the cell. Where hops were searched, it then settled, step by step, into any lower minimum that it reaches with its charge kept, either over less than 0.2 eV or, if that minimum is no hop away, by a way no higher than its lowest hop. The film wasn't annealed about it. At +1 it's the ion F⁻ at the chosen O's site, or within 2.5 Å of it. At −1, r²SCAN searched for a form that traps two further electrons on metals, of which one lies within 4.2 Å of that site or of the ion. Where there is none, or the level (+1/−1) lies over the conduction edge, it's a shallow donor as far as this search shows, and any such trap is at most metastable. Its starts had the ion at or beside its site, so that form and level are for an ion that has had no time to diffuse away. Parting into a neutral vacancy and a distant ion is often lower, and is estimated apart, where both were calculated. That adds the vacancy's formation energy to that of the added ion that is its cell's lowest in r²SCAN, with no interaction or barrier. Charge 0 wasn't searched, since all three traps of one electron that we tested gave it to the band in a larger cell. A hop moves the defect by over 1.5 Å, or changes which anions are bonded to each other. It keeps its charge all the way, and in r²SCAN has a barrier back of at least 0.15 eV. Ways on which the charge leaves for a band weren't aimed at, and don't count. A move of under 2.5 Å counts only if the ion both loses a metal and gains one. Changing places with an O was hardly searched. A hop may only cross the void that it's in, and leaving that can take several times as much, so the lowest doesn't show how mobile it is. Its hops were aimed at places between the film's atoms. Most leave its own site vacant, though an O may move in. Those by way of a second vacancy, which may be far lower, weren't searched. A hop's barrier is r²SCAN's highest saddle over the start, with no zero-point energy or correction for images. Where it has several, those within 0.1 eV of that one were tested too, and some lower ones, as where its prefactor is large. Its rate adds the waiting time over any of them that lengthens the wait by a quarter or more in some method. An untested one may still be the slowest. A rate is along that one way, and counts no time in any minimum but the start. A hop's end may fall further. A single hop may be undone, so these aren't the activation energies of diffusion. Climbing-image nudged elastic bands (NEBs) ran towards the likeliest neighbouring minima. A saddle was sought at each hump, and any that converged was relaxed down both sides, until saddles, or NEBs with no hump, joined the two ends, or a few rounds had run. The lowest hops found are given, with each sort of end in turn. Rates are from harmonic transition-state theory with quantum modes and no thermal expansion, times Skodje and Truhlar's tunnelling factor for a parabolic barrier. A prefactor is one saddle's rate divided by exp(−barrier/kT), so it includes the zero-point energy, which the barrier leaves out. Every method's rate has r²SCAN's prefactor, in which any other mode within 15 cm⁻¹ of zero counts as 15. The modes are the whole cell's, at the lower cutoff. Structures and charges are r²SCAN's. A way that was still unjoined after a few rounds of NEBs was dropped, unless those put it under every joined hop, in which case more were run. In, Ga and Zn count as bonded to O, F or N within 2.65, 2.35 and 2.5 Å, and to Cl within 0.35 more. Two anions are bonded within 2.1 Å, or 2.3 with Cl. A metal's count of O leaves out an added O₂. Its bond to O is broken or made if it passes that length by 0.15 Å on both sides.", "film's_making": "The film is modelled by 7 cubic, periodic and stoichiometric cells of 174 atoms, with no surface and no hydrogen of their own. A learned potential cooled each from a melt, at 10 K/ps from 1,900 to 700 K, at no pressure. 1 more of this film's cells was dropped for beginning to crystallise. r²SCAN relaxed the cells to zero pressure, though a cube keeps a shear stress of about 1 GPa, and aged them: it put a vacancy (neutral, and +2) or a proton at each O, or a hydride beside each metal atom, relaxed, undid that and relaxed again, and kept any form that was over 0.04 eV lower with no O–O or metal–metal bond. A wider search can still find lower ones. A sputtered or ALD film isn't made so, and its structure may differ.", "known_errors": "At 14 sites of seven such defects in two compositions, r²SCAN's search was repeated with about twice the starts and paths. Two, of F and Cl in an O's place, found lower starts and hadn't ended. Of the others' 14 lowest barriers, eight stayed within 0.05 eV, and six fell, by 3 to 23%, so a lower hop is often missed. Converged again in cells four times as large, in r²SCAN at the lower cutoff, 13 barriers moved by 0.06 eV (root mean square; 4% of their mean), and one of them by about 20%. Another, which moves 26 atoms, didn't converge there. At the same structures, 94 r²SCAN barriers, none of them O₂'s, differed in VASP by 0.05 eV (root mean square; 4% of their mean), and the oxide ion's by 9%. Against the RPA at the same structures, 131 barriers of F, Cl, N₂ and the oxide ion differed by 8% in r²SCAN, 4% in HSE06, 5% in DD-PBE0 and 14% in HISS (root mean squares, over their mean of 1.3 eV). These defects' prefactors weren't tested, and nor was the harmonic approximation.", "lab_check": "We know of no measured barrier or rate that is surely this defect's, so these values are unchecked.", "cell": {"atoms": "In48 Ga12 Zn12 O102", "side_Å": 13.17, "film's_density_g/cm³": 6.37}, "site": "cell 5, site 151 (In2Ga), an O that was chosen at random, apart from its cell's others", "charges": [{"charge": "+1", "start": {"it_is": "a fluoride ion", "its_anions": [{"atom": "F", "its_metals_(and_how_many_O_each_has)": "Ga at 1.92 Å (3 O), In at 2.31 Å (4 O), In at 2.42 Å (5 O)", "Bader_charge_e": -0.8}]}, "search": "18 relaxations at neighbouring places, 16 NEBs and 20 saddles, some of which may be the same", "hops": [{"hop": "F moves to another place", "its_move_Å": 2.78, "its_metals": {"kept": "In", "lost": "InGa", "gained": "In"}, "from_its_site_at_the_start_and_the_end_Å": [0.2, 2.8], "an_O_ends_within_1_Å_of_where_it_was": false, "saddles_on_the_way": 2, "film's_change": {"furthest_move": "F by 2.78 Å", "move_over_0.5_Å": "1 F, 1 O and 1 Ga", "bonds_broken": "1 In–O", "bonds_made": "1 In–O and 1 Ga–O"}, "saddle": {"its_unstable_mode_moves_most": "F", "its_anions": [{"atom": "F", "its_metals_(and_how_many_O_each_has)": "In at 2.16 Å (5 O), In at 2.50 Å (5 O)", "Bader_charge_e": -0.8}], "atoms_within_3.5_Å_of_the_moving_F_xyz": "F 0.00 0.00 0.00; In 1.21 -1.29 -1.23; In 0.97 2.24 -0.54; O 2.34 0.52 -0.83; O -2.45 0.81 -0.60; O -0.65 -2.43 -1.09; In -1.74 -2.10 0.66; O -0.59 2.65 0.84; Ga 2.88 0.63 0.92; O -0.15 -2.43 2.05; O 2.08 2.24 1.32; O 2.05 -2.61 0.32; Ga -2.34 2.35 0.47; Zn -0.02 2.14 2.60", "imaginary_wavenumber_cm⁻¹": 103}, "end": {"it_is": "a fluoride ion", "its_anions": [{"atom": "F", "its_metals_(and_how_many_O_each_has)": "In at 2.16 Å (5 O), In at 2.34 Å (5 O)", "Bader_charge_e": -0.79}]}, "end_over_the_start_eV": {"r²SCAN": 1.05, "HSE06": 1.21, "DD-PBE0": 1.22, "HISS": 1.45, "HSE06, relaxed": 1.21}, "barrier_eV": {"r²SCAN": 1.25, "HSE06": 1.41, "DD-PBE0": 1.43, "HISS": 1.7, "HSE06, relaxed": 1.41}, "barrier's_range_across_methods": {"eV": 0.44, "percent_of_their_mean": 31}, "zero-point_change_eV": -0.07, "rates": {"100 °C": {"prefactor_THz": 63.0, "log10_of_the_rate_per_second": {"r²SCAN": -3.1, "HSE06": -5.2, "DD-PBE0": -5.5, "HISS": -9.1, "HSE06, relaxed": -5.3}, "range_in_decades": 6.0}, "250 °C": {"prefactor_THz": 48.0, "log10_of_the_rate_per_second": {"r²SCAN": 1.6, "HSE06": 0.1, "DD-PBE0": -0.1, "HISS": -2.7, "HSE06, relaxed": 0.1}, "range_in_decades": 4.3}, "400 °C": {"prefactor_THz": 43.0, "log10_of_the_rate_per_second": {"r²SCAN": 4.3, "HSE06": 3.1, "DD-PBE0": 2.9, "HISS": 0.9, "HSE06, relaxed": 3.0}, "range_in_decades": 3.3}}}], "barriers_of_the_other_hops_that_were_found,_in_r²SCAN_at_the_lower_cutoff_eV": [1.26, 2.61, 3.44]}], "note_on_the_runs": "A run of rough relaxations has up to four, with the time of all and the steps of the longest.", "run_times": ["rough r²SCAN relaxations of a search, in our DFT code, 5 runs (174 atoms): 482 to 2,277 s each on 4 vCPUs (AMD EPYC, Intel Xeon).", "rough r²SCAN bands, with their saddles and descents, in our DFT code, 16 runs (174 atoms): 822 to 4,460 s each on 4 vCPUs (AMD EPYC, Intel Xeon).", "r²SCAN saddle search and single point, in our DFT code (174 atoms): 849 s on 8 vCPUs (Intel Xeon).", "single points in HSE06, DD-PBE0, HISS, with the search for lower states, in our DFT code, 2 runs (174 atoms): 47 to 73 s each on one H100.", "HSE06 saddle search and single point, in our DFT code (174 atoms): 37 s on one H100.", "r²SCAN relaxation and single point, in our DFT code (174 atoms): 713 s on 8 vCPUs (Intel Xeon).", "HSE06 relaxation and single point, in our DFT code (174 atoms): 41 s on one H100.", "the whole cell's rough r²SCAN force constants, by finite differences, in our DFT code, 2 runs (174 atoms): 231 to 250 s each on one H100."]}